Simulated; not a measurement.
{"material": "Pnma Cr₃C₂(100) on P6₃/m Si₃N₄(10-10)", "family": "metals on semiconductors and insulators", "design": {"substrate": "Si3N4", "film": "Cr3C2", "fit": 1}, "method": "One abrupt interface between two stoichiometric slabs in vacuum, at 0 K, with the film strained to the substrate. Indices are on the axes of each space group's standard setting. Each crystal was relaxed beforehand in r²SCAN+rVV10 in VASP. The learned potential PET-MAD ranked its faces and endings, and with D3 chose the arrangement, and but for magnetic metals and some other magnets set the film's thinning and inner displacements and each slab's far face, which DFT holds as they are. r²SCAN+rVV10 in our DFT code (PAW, 480 eV, dipole correction) relaxed up to 6 Å on each side of the interface, and the same atoms of each slab alone, for up to three pairs of endings. The values are those of the pair with the highest work of separation less the cost of its two cuts, which is the potential's less what the bare slabs gain in DFT. Band edges are those of the unstrained bulk crystals in HSE06, plus any spin–orbit shift from r²SCAN in VASP, lined up by the atoms' potentials in each slab's middle, and followed to the interface along any field there.", "check_against_measurements": {"summary": "The barriers were compared with published measurements on 249 pairs, whatever face was measured and with a pair's two barriers related by its measured gap, and were 0.45 eV off for electrons and 0.53 for holes (root mean square), with the largest misses on wide gaps. Their differences between two substrates under one metal beat predicting none, though for electrons only narrowly without the gaps of over 5 eV, but those between two metals on one substrate didn't: they were 0.44 eV off against 0.38, though 70% of those measured at 0.2 eV or more had the right sign. The works were compared with those of 62 pairs, mostly from liquid drops on ceramics or glass and then raised by 28% (the median by which the solid metals' calculated surface energies exceed their liquids' measured surface tensions), and were 0.76 J/m² too high on average, most of all on nitrides, SiC and diamond, and their differences were worse than predicting none (1.04 against 0.54 J/m²). The dipole is unchecked. Where two metals' barriers were calculated to differ by 0.65 eV or more, the measured difference was typically a third of that, so a ranking of metals is the calculation's, and may not hold in real contacts. The 25 electron barriers that were calculated at 0.6 eV or less, with 1.5 eV or more for holes, were 0.5 eV too low on average. About a fifth of the library was added after this comparison: most of its magnets, ordered alloys and semimetals, every crystal of over 24 atoms, and those with Pr, Nd or a noble gas. Eleven electron barriers with those metals, seven of them Cr's, were then 0.77 eV off, or 0.43 without Cr on BN, which was 2.2 eV too low. Three more were stopped unfinished.", "properties": {"electron barrier": {"bar": "missed, with an error in a change of substrate of 0.63 eV, against a bar of 0.40 and 1.31 for predicting no change", "least_change_taken_as_resolved": "0.65 eV"}, "hole barrier": {"bar": "missed, with an error in a change of substrate of 0.80 eV, against a bar of 0.40 and 1.71 for predicting no change", "least_change_taken_as_resolved": "0.8 eV"}}, "failed": {"a barrier's change between two metals on one substrate": "an error of 0.44 eV, against a bar of 0.40 and 0.38 for predicting no change", "work of separation": "an error in a change of 1.04 J/m², against a bar of 0.45 and 0.54 for predicting no change"}}, "known_limit": "Against measurements of liquid metals on crystals with a gap, this method's works of separation did worse than predicting no change. They are those of ideal, clean faces, and can be many times the measured ones, above all on diamond, SiC and nitrides.", "warnings": ["Cr₃C₂ is taken to have no magnetic order, and so has no spin here, whether or not r²SCAN would give it a moment.", "Nothing tests how far the two crystals would react in time, or whether this interface could be grown. Other faces, endings or oxygen contents can give very different values."], "caution": "Some of these results are doubtful; see the notes after them.", "substrate": {"formula": "Si3N4", "space_group": "P6_3/m", "lattice_lengths_A": [7.597, 7.597, 2.903], "face": "(10-10)", "cells_in_the_ending": 1, "outer_planes_before_relaxing": "Si, N₃ at 0.6 Å, Si at 1.1 Å, Si at 1.5 Å", "on_the_relaxed_bare_face": "each element's outermost atom lies at a depth of 0.0 Å for N and 0.5 Å for Si", "hse06_gap_eV": 5.79, "r2scan_rvv10_gap_without_spin_orbit_coupling_eV": 4.97, "spin_orbit_coupling_included": false, "bare_ionisation_energy_eV": 8.11, "bare_electron_affinity_eV": 2.32}, "film": {"formula": "Cr3C2", "space_group": "Pnma", "lattice_lengths_A": [5.432, 2.79, 11.383], "face": "(100)", "cells_in_the_ending": 1, "outer_planes_before_relaxing": "Cr, CrC at 0.6 Å, CrC at 1.1 Å, CrC at 1.5 Å (the cut goes through a plane of Cr₂, and leaves it partly filled, with Cr)", "on_the_relaxed_bare_face": "each element's outermost atom lies at a depth of 0.0 Å for Cr and 0.4 Å for C", "note": "The lattice lengths are the unstrained crystal's, and the bare levels the strained film's.", "bare_work_function_eV": 4.07}, "fit": "2 cells of Cr₃C₂(100) on 3 of Si₃N₄(10-10), with [010] along [0001], in 66.2 Å² and 206 atoms; the film is strained by +4.0% and +0.1% in the plane and −1.5% along its normal", "values": {"electron_barrier_eV": 3.33, "hole_barrier_eV": 2.46, "work_of_separation_J_per_m2": 3.26, "shortest_distance_across_A": 1.82, "interface_dipole_eV": -1.58}, "standard_errors": {"work_of_separation_J_per_m2": 0.04, "electron_barrier_eV": 0.03, "hole_barrier_eV": 0.03, "interface_dipole_eV": 0.22}, "definitions": {"electron_barrier_eV": "The substrate's conduction edge less the Fermi level.", "hole_barrier_eV": "The Fermi level less the substrate's valence edge.", "work_of_separation_J_per_m2": "The energy to part the interface into two relaxed slabs, with the film still strained.", "shortest_distance_across_A": "The shortest distance between an atom of the substrate and one of the film.", "interface_dipole_eV": "How far joining raises the film's levels against the substrate's, from where a common vacuum level puts them.", "standard_errors": "Rough allowances for tied endings, a field in a slab, charge in r²SCAN's bands or a semimetal's gap on the k-mesh. They aren't statistical, and leave out the method's own error."}, "search": ["the learned potential PET-MAD, with D3's dispersion, relaxed 48 placings of 3 pairs of endings, and has a work of separation of 3.27 J/m² for this one", "Si₃N₄ ends, before relaxing and in one cell of its face, in Si, N₃ at 0.6 Å, Si at 1.1 Å, Si at 1.5 Å", "Cr₃C₂ ends, before relaxing and in one cell of its face, in Cr, CrC at 0.6 Å, CrC at 1.1 Å, CrC at 1.5 Å (the cut goes through a plane of Cr₂, and leaves it partly filled, with Cr)"], "other_endings": ["in the same DFT with Cr₃C₂ ending in Cr₂, CrC at 0.7 Å, CrC at 1.2 Å, CrC at 1.6 Å, which ranks 0.00 J/m² behind: electron barrier 3.27 eV, hole barrier 2.52 eV, dipole −1.13 eV and work of separation 3.34 J/m², with a bare work function of 4.45 eV for Cr₃C₂ and C–Si nearest across (its joined cell's furthest atom, of N, moved 0.68 Å; less sure, for states deep in a bare slab's gap)", "in the same DFT with Cr₃C₂ ending in CrC, CrC at 0.6 Å, CrC at 1.0 Å, CrC at 1.5 Å, which ranks 0.48 J/m² behind: electron barrier 3.45 eV, hole barrier 2.34 eV, dipole −1.21 eV and work of separation 2.85 J/m², with a bare work function of 4.56 eV for Cr₃C₂ and C–Si nearest across (its joined cell's furthest atom, of Cr, moved 1.29 Å; less sure, for states deep in a bare slab's gap and a rearranged joined cell)", "another pair of endings ties with the first, in this ranking or in the potential's alone, so its values could have come first"], "bonding": "shortest distance across 1.82 Å (C–Si, the film's atom first); contacts within 1.17 times their covalent radii and 0.7 Å of both atoms' shortest: C–Si 3.0 per nm² at 1.82–2.03 Å, Cr–N 12.1 per nm² at 2.02–2.42 Å, Cr–Si 4.5 per nm² at 2.23–2.64 Å", "structure": {"cell_A": [[2.903, 0.0, 0.0], [0.0, 22.791, 0.0], [0.0, 0.0, 43.2]], "symbols": "Si N N N Si Si N N Si Si N N N Si Si N N N Si Si N N Si Si N N N Si Si N N N Si Si N N Si Si N N N Si Si N N N Si Si N N Si Si N N N Si Si N N N Si Si N N Si Si N N N Si Si N N N Si Si N N Si Si N N N Si Si N N N Si Si N N Si Si N N N Si Si N N N Si Si N N Si Si N N N Si Si N N N Si Si N N Si Si N N N Si Cr C Cr Cr C C Cr Cr C Cr Cr C Cr Cr C C Cr Cr C Cr Cr C Cr Cr C C Cr Cr C Cr Cr C Cr Cr C C Cr Cr C Cr Cr C Cr Cr C C Cr Cr C Cr Cr C Cr Cr C C Cr Cr C Cr Cr C Cr Cr C C Cr Cr C Cr Cr C Cr Cr C C Cr Cr C Cr", "substrate_atoms": 126, "positions_from_the_learned_potential_A": [[0.72, 7.37, 7.2], [2.18, 3.79, 7.02], [2.18, 6.57, 7.13], [0.73, 1.39, 7.32], [2.18, 2.33, 7.72], [2.18, 5.01, 8.09], [0.73, 5.27, 9.04], [2.18, 2.35, 9.48], [0.73, 2.41, 10.42], [0.72, 5.4, 10.78], [2.18, 6.23, 11.22], [0.73, 1.01, 11.44], [0.73, 3.8, 11.45], [2.18, 0.22, 11.93], [0.73, 3.58, 13.17], [2.18, 7.6, 13.65], [2.18, 2.78, 13.67], [0.73, 5.17, 13.87], [2.18, 6.0, 14.32], [2.18, 1.38, 14.69], [0.73, 1.41, 15.64], [2.18, 6.19, 16.04], [0.73, 6.22, 16.99], [0.73, 1.59, 17.36], [2.18, 2.43, 17.81], [0.73, 4.82, 18.01], [0.73, 0.0, 18.03], [2.18, 4.01, 18.51], [0.73, 7.38, 19.75], [2.21, 3.8, 20.23], [2.19, 6.58, 20.3], [0.73, 1.37, 20.47], [2.18, 2.21, 20.91], [2.23, 5.15, 21.31], [0.79, 5.13, 22.29], [2.17, 2.44, 22.63], [0.72, 2.33, 23.58], [0.84, 5.07, 24.04], [2.31, 5.95, 24.49], [0.69, 0.76, 24.27], [0.77, 3.53, 24.84], [2.14, 0.14, 24.94], [0.72, 14.96, 7.2], [2.18, 11.39, 7.02], [2.18, 14.16, 7.13], [0.73, 8.99, 7.32], [2.18, 9.93, 7.72], [2.18, 12.61, 8.09], [0.73, 12.87, 9.04], [2.18, 9.95, 9.48], [0.73, 10.01, 10.42], [0.72, 13.0, 10.78], [2.18, 13.83, 11.22], [0.73, 8.61, 11.44], [0.73, 11.4, 11.45], [2.18, 7.81, 11.93], [0.73, 11.18, 13.17], [2.18, 15.19, 13.65], [2.18, 10.37, 13.67], [0.73, 12.77, 13.87], [2.18, 13.6, 14.32], [2.18, 8.97, 14.69], [0.73, 9.0, 15.64], [2.18, 13.79, 16.04], [0.73, 13.82, 16.99], [0.73, 9.19, 17.36], [2.18, 10.03, 17.81], [0.73, 12.42, 18.01], [0.73, 7.6, 18.03], [2.18, 11.61, 18.51], [0.73, 14.98, 19.75], [2.17, 11.47, 20.22], [2.17, 14.2, 20.33], [0.72, 9.0, 20.38], [2.17, 9.85, 20.78], [2.16, 12.79, 21.37], [0.7, 12.83, 22.37], [2.17, 10.16, 22.47], [0.72, 9.94, 23.34], [0.68, 12.73, 24.15], [2.13, 13.58, 24.73], [0.73, 8.25, 23.73], [0.67, 11.04, 24.68], [2.19, 7.69, 24.48], [0.72, 22.56, 7.2], [2.18, 18.99, 7.02], [2.18, 21.76, 7.13], [0.73, 16.58, 7.32], [2.18, 17.53, 7.72], [2.18, 20.2, 8.09], [0.73, 20.47, 9.04], [2.18, 17.54, 9.48], [0.73, 17.6, 10.42], [0.72, 20.59, 10.78], [2.18, 21.43, 11.22], [0.73, 16.21, 11.44], [0.73, 19.0, 11.45], [2.18, 15.41, 11.93], [0.73, 18.78, 13.17], [2.18, 22.79, 13.65], [2.18, 17.97, 13.67], [0.73, 20.36, 13.87], [2.18, 21.2, 14.32], [2.18, 16.57, 14.69], [0.73, 16.6, 15.64], [2.18, 21.39, 16.04], [0.73, 21.41, 16.99], [0.73, 16.79, 17.36], [2.18, 17.62, 17.81], [0.73, 20.01, 18.01], [0.73, 15.19, 18.03], [2.18, 19.21, 18.51], [0.73, 22.58, 19.75], [2.16, 19.01, 20.21], [2.17, 21.77, 20.26], [0.71, 16.6, 20.31], [2.16, 17.39, 20.76], [2.16, 20.36, 21.26], [0.71, 20.35, 22.22], [2.14, 17.42, 22.47], [0.69, 17.48, 23.38], [0.69, 20.3, 23.95], [2.14, 21.15, 24.46], [0.67, 16.09, 24.44], [0.67, 18.71, 24.51], [2.13, 15.39, 25.06], [0.6, 1.27, 36.18], [0.6, 3.19, 35.74], [2.05, 4.65, 35.78], [0.6, 7.86, 35.33], [0.6, 5.9, 35.19], [2.05, 0.34, 35.27], [2.05, 2.34, 34.7], [0.6, 10.4, 34.68], [2.05, 8.9, 34.66], [2.05, 6.44, 33.92], [0.6, 4.29, 33.81], [0.6, 1.96, 33.14], [2.05, 0.45, 33.14], [0.6, 8.53, 32.93], [0.6, 10.51, 32.66], [2.05, 4.88, 32.45], [2.05, 2.85, 32.12], [0.6, 6.2, 31.88], [2.05, 7.77, 31.8], [2.05, 10.0, 31.25], [0.6, 0.85, 31.12], [0.58, 3.1, 30.51], [2.02, 4.66, 30.42], [0.58, 8.02, 30.24], [0.56, 5.97, 29.9], [2.06, 0.43, 29.68], [2.02, 2.39, 29.31], [0.61, 10.36, 29.28], [2.05, 8.79, 29.12], [2.02, 6.61, 28.63], [0.51, 4.37, 28.3], [0.59, 2.2, 27.6], [2.07, 0.6, 27.59], [0.6, 8.56, 27.6], [0.63, 10.57, 27.29], [1.86, 5.13, 27.16], [2.03, 3.15, 26.57], [0.29, 6.4, 26.6], [2.07, 8.18, 26.25], [2.08, 10.2, 25.98], [0.6, 12.66, 36.18], [0.6, 14.59, 35.74], [2.05, 16.04, 35.78], [0.6, 19.25, 35.33], [0.6, 17.3, 35.19], [2.05, 11.73, 35.27], [2.05, 13.74, 34.7], [0.6, 21.8, 34.68], [2.05, 20.29, 34.66], [2.05, 17.84, 33.92], [0.6, 15.69, 33.81], [0.6, 13.35, 33.14], [2.05, 11.85, 33.14], [0.6, 19.92, 32.93], [0.6, 21.91, 32.66], [2.05, 16.27, 32.45], [2.05, 14.25, 32.12], [0.6, 17.6, 31.88], [2.05, 19.16, 31.8], [2.05, 21.4, 31.25], [0.6, 12.25, 31.12], [0.61, 14.53, 30.58], [2.06, 16.05, 30.42], [0.61, 19.4, 30.25], [0.62, 17.35, 29.85], [2.06, 11.67, 29.81], [2.07, 13.7, 29.51], [0.61, 21.89, 29.29], [2.07, 20.38, 29.33], [2.08, 17.84, 28.49], [0.63, 15.67, 28.27], [0.62, 13.41, 27.94], [2.07, 11.86, 27.82], [0.63, 19.87, 27.81], [0.63, 21.96, 27.33], [2.09, 16.23, 26.9], [2.08, 14.16, 26.94], [0.66, 17.71, 26.22], [2.09, 19.03, 26.8], [2.09, 21.12, 26.45]], "relaxed_positions_A": [[0.72, 7.37, 7.2], [2.18, 3.79, 7.02], [2.18, 6.57, 7.13], [0.73, 1.39, 7.32], [2.18, 2.33, 7.72], [2.18, 5.01, 8.09], [0.73, 5.27, 9.04], [2.18, 2.35, 9.48], [0.73, 2.41, 10.42], [0.72, 5.4, 10.78], [2.18, 6.23, 11.22], [0.73, 1.01, 11.44], [0.73, 3.8, 11.45], [2.18, 0.22, 11.93], [0.73, 3.58, 13.17], [2.18, 7.6, 13.65], [2.18, 2.78, 13.67], [0.73, 5.17, 13.87], [2.18, 6.0, 14.32], [2.18, 1.38, 14.69], [0.73, 1.41, 15.64], [2.18, 6.19, 16.04], [0.73, 6.22, 16.99], [0.73, 1.59, 17.36], [2.18, 2.43, 17.81], [0.73, 4.82, 18.01], [0.73, 0.0, 18.03], [2.18, 4.01, 18.51], [0.73, 7.38, 19.75], [2.21, 3.8, 20.22], [2.19, 6.58, 20.3], [0.75, 1.38, 20.42], [2.2, 2.2, 20.88], [2.24, 5.15, 21.3], [0.8, 5.11, 22.26], [2.21, 2.36, 22.6], [0.76, 2.25, 23.56], [0.86, 5.03, 24.0], [2.32, 5.91, 24.45], [0.7, 0.7, 24.31], [0.86, 3.49, 24.76], [2.15, 0.19, 25.12], [0.72, 14.96, 7.2], [2.18, 11.39, 7.02], [2.18, 14.16, 7.13], [0.73, 8.99, 7.32], [2.18, 9.93, 7.72], [2.18, 12.61, 8.09], [0.73, 12.87, 9.04], [2.18, 9.95, 9.48], [0.73, 10.01, 10.42], [0.72, 13.0, 10.78], [2.18, 13.83, 11.22], [0.73, 8.61, 11.44], [0.73, 11.4, 11.45], [2.18, 7.81, 11.93], [0.73, 11.18, 13.17], [2.18, 15.19, 13.65], [2.18, 10.37, 13.67], [0.73, 12.77, 13.87], [2.18, 13.6, 14.32], [2.18, 8.97, 14.69], [0.73, 9.0, 15.64], [2.18, 13.79, 16.04], [0.73, 13.82, 16.99], [0.73, 9.19, 17.36], [2.18, 10.03, 17.81], [0.73, 12.42, 18.01], [0.73, 7.6, 18.03], [2.18, 11.61, 18.51], [0.73, 14.98, 19.75], [2.17, 11.46, 20.21], [2.17, 14.19, 20.31], [0.72, 9.0, 20.35], [2.17, 9.84, 20.76], [2.15, 12.79, 21.35], [0.7, 12.8, 22.33], [2.16, 10.12, 22.44], [0.71, 9.89, 23.3], [0.67, 12.69, 24.1], [2.12, 13.53, 24.66], [0.73, 8.22, 23.71], [0.65, 11.0, 24.64], [2.19, 7.65, 24.46], [0.72, 22.56, 7.2], [2.18, 18.99, 7.02], [2.18, 21.76, 7.13], [0.73, 16.58, 7.32], [2.18, 17.53, 7.72], [2.18, 20.2, 8.09], [0.73, 20.47, 9.04], [2.18, 17.54, 9.48], [0.73, 17.6, 10.42], [0.72, 20.59, 10.78], [2.18, 21.43, 11.22], [0.73, 16.21, 11.44], [0.73, 19.0, 11.45], [2.18, 15.41, 11.93], [0.73, 18.78, 13.17], [2.18, 22.79, 13.65], [2.18, 17.97, 13.67], [0.73, 20.36, 13.87], [2.18, 21.2, 14.32], [2.18, 16.57, 14.69], [0.73, 16.6, 15.64], [2.18, 21.39, 16.04], [0.73, 21.41, 16.99], [0.73, 16.79, 17.36], [2.18, 17.62, 17.81], [0.73, 20.01, 18.01], [0.73, 15.19, 18.03], [2.18, 19.21, 18.51], [0.73, 22.58, 19.75], [2.16, 19.04, 20.24], [2.18, 21.78, 20.28], [0.7, 16.6, 20.32], [2.15, 17.41, 20.79], [2.16, 20.4, 21.36], [0.7, 20.43, 22.35], [2.12, 17.45, 22.5], [0.67, 17.52, 23.41], [0.68, 20.36, 24.14], [2.13, 21.18, 24.78], [0.65, 16.08, 24.44], [0.66, 18.73, 24.56], [2.11, 15.34, 25.04], [0.57, 1.23, 36.15], [0.58, 3.16, 35.7], [2.03, 4.61, 35.74], [0.57, 7.82, 35.29], [0.58, 5.87, 35.16], [2.03, 0.3, 35.23], [2.03, 2.3, 34.66], [0.58, 10.36, 34.64], [2.03, 8.86, 34.62], [2.03, 6.4, 33.88], [0.58, 4.26, 33.77], [0.58, 1.92, 33.11], [2.03, 0.42, 33.1], [0.58, 8.49, 32.89], [0.58, 10.47, 32.62], [2.03, 4.84, 32.41], [2.03, 2.82, 32.09], [0.57, 6.16, 31.84], [2.03, 7.73, 31.77], [2.03, 9.97, 31.21], [0.58, 0.81, 31.09], [0.56, 3.09, 30.5], [2.0, 4.66, 30.41], [0.57, 8.01, 30.23], [0.54, 5.95, 29.87], [2.03, 0.39, 29.69], [2.02, 2.36, 29.4], [0.58, 10.32, 29.25], [2.03, 8.75, 29.08], [2.0, 6.62, 28.62], [0.48, 4.41, 28.3], [0.48, 2.4, 27.62], [2.03, 0.8, 27.52], [0.59, 8.52, 27.57], [0.59, 10.53, 27.28], [1.88, 5.14, 27.18], [1.85, 3.22, 26.58], [0.37, 6.4, 26.61], [2.06, 8.13, 26.21], [2.04, 10.18, 25.95], [0.57, 12.62, 36.15], [0.58, 14.55, 35.7], [2.03, 16.01, 35.74], [0.57, 19.22, 35.29], [0.58, 17.26, 35.16], [2.03, 11.7, 35.23], [2.03, 13.7, 34.66], [0.58, 21.76, 34.64], [2.03, 20.25, 34.62], [2.03, 17.8, 33.88], [0.58, 15.65, 33.77], [0.58, 13.32, 33.11], [2.03, 11.81, 33.1], [0.58, 19.89, 32.89], [0.58, 21.87, 32.62], [2.03, 16.24, 32.41], [2.03, 14.21, 32.09], [0.57, 17.56, 31.84], [2.03, 19.13, 31.77], [2.03, 21.36, 31.21], [0.58, 12.21, 31.09], [0.59, 14.49, 30.52], [2.04, 16.01, 30.41], [0.58, 19.41, 30.22], [0.59, 17.31, 29.85], [2.03, 11.62, 29.78], [2.04, 13.63, 29.5], [0.58, 21.89, 29.0], [2.04, 20.45, 29.21], [2.05, 17.55, 28.45], [0.61, 15.57, 28.3], [0.61, 13.35, 27.89], [2.04, 11.79, 27.79], [0.61, 19.52, 27.92], [0.59, 22.4, 27.07], [2.06, 16.12, 26.91], [2.07, 14.1, 26.9], [0.64, 17.6, 26.23], [2.07, 18.84, 26.83], [2.05, 21.07, 26.93]], "largest_force_eV_per_A": 0.124}, "notes_on_the_results": {"warnings": ["Alone, the slab of Si₃N₄ has states deep in its gap, as a face that isn't fully reconstructed does. Its bare levels, the dipole and the work may therefore be far from a real surface's, and so may the line-up where the crystals hardly bond."]}, "run_times": ["structure search with the learned potential PET-MAD and D3 (206 atoms): 739 s on 16 vCPUs (AMD EPYC).", "r²SCAN+rVV10 potentials and edges of a bulk crystal in our DFT code (14 atoms): 7 s on 16 vCPUs (AMD EPYC).", "HSE06 band edges of a bulk crystal in our DFT code (14 atoms): 12 s on 16 vCPUs (AMD EPYC).", "r²SCAN+rVV10 relaxation of a slab in our DFT code, 7 runs (80 to 206 atoms): 127 to 2,448 s each on 16 vCPUs (AMD EPYC).", "r²SCAN+rVV10 single point of a slab in our DFT code, 7 runs (80 to 206 atoms): 74 to 651 s each on 16 vCPUs (AMD EPYC, Intel Xeon)."]}